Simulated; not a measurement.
{"material": "P6₃/mmc LiO(10-10) on Pmn2₁ Cu₃AsS₄(010)", "family": "junctions of semiconductors and insulators", "design": {"substrate": "Cu3AsS4", "film": "LiO", "fit": 1}, "method": "One abrupt interface between two stoichiometric slabs in vacuum, at 0 K, with the film strained to the substrate. Indices are on the axes of each space group's standard setting. Each crystal was relaxed beforehand in r²SCAN+rVV10 in VASP. The learned potential PET-MAD ranked its faces and endings, and with D3 chose the arrangement, and but for magnetic metals and some other magnets set the film's thinning and inner displacements and each slab's far face, which DFT holds as they are. r²SCAN+rVV10 in our DFT code (PAW, 480 eV, dipole correction) relaxed up to 6 Å on each side of the interface, and the same atoms of each slab alone, for up to three pairs of endings. The values are those of the pair with the highest work of separation less the cost of its two cuts, which is the potential's less what the bare slabs gain in DFT. Band edges are those of the unstrained bulk crystals in HSE06, plus any spin–orbit shift from r²SCAN in VASP, lined up by the atoms' potentials in each slab's middle, and followed to the interface along any field there.", "check_against_measurements": {"summary": "The valence offsets were compared with published measurements on 103 pairs, whatever face was measured, and the conduction offsets on 40, many of them derived from measured gaps. They were 0.91 and 0.93 eV off (root mean square). Half of the valence offsets were within 0.38 eV, but 19 missed by over 1 eV, and the worst by 3.9 eV. Sorted afterwards, those with a face that is said to be made neutral by a partly filled plane, or with a warning of a field, did no better than predicting no change, and those with a gap of over 6 eV were about 1.2 eV off. The work and the dipole are unchecked. About a fifth of the library was added after this comparison: most of its magnets, ordered alloys and semimetals, every crystal of over 24 atoms, and those with Pr, Nd or a noble gas.", "properties": {"valence offset": {"bar": "missed, with a mean error in a change of 0.92 eV, against a bar of 0.35 and 1.76 for predicting no change", "least_change_taken_as_resolved": "0.95 eV"}, "conduction offset": {"bar": "missed, with a mean error in a change of 0.70 eV, against a bar of 0.35 and 1.42 for predicting no change", "least_change_taken_as_resolved": "0.95 eV"}}}, "warnings": ["Nothing tests how far the two crystals would react in time, or whether this interface could be grown. Other faces, endings or oxygen contents can give very different values."], "substrate": {"formula": "Cu3AsS4", "space_group": "Pmn2_1", "lattice_lengths_A": [7.335, 6.383, 6.107], "face": "(010)", "cells_in_the_ending": 1, "outer_planes_before_relaxing": "Cu₂S₂, CuAsS₂ at 1.1 Å", "on_the_relaxed_bare_face": "each element's outermost atom lies at a depth of 0.0 Å for S, 0.7 Å for Cu and 1.1 Å for As", "hse06_gap_eV": 0.97, "r2scan_rvv10_gap_without_spin_orbit_coupling_eV": 0.2, "spin_orbit_coupling_included": true, "bare_ionisation_energy_eV": 5.6, "bare_electron_affinity_eV": 4.63}, "film": {"formula": "LiO", "space_group": "P6_3/mmc", "lattice_lengths_A": [3.1, 3.1, 7.562], "face": "(10-10)", "cells_in_the_ending": 1, "outer_planes_before_relaxing": "Li, O₂ at 0.9 Å, Li₂ at 1.8 Å, LiO₂ at 2.7 Å", "on_the_relaxed_bare_face": "each element's outermost atom lies at a depth of 0.0 Å for Li and 0.7 Å for O", "note": "The lattice lengths are the unstrained crystal's, and the bare levels the strained film's.", "hse06_gap_eV": 4.36, "r2scan_rvv10_gap_without_spin_orbit_coupling_eV": 2.72, "spin_orbit_coupling_included": false, "bare_ionisation_energy_eV": 4.47, "bare_electron_affinity_eV": 0.11}, "fit": "2 cells of LiO(10-10) on 1 of Cu₃AsS₄(010), with [1-210] along [001], in 44.8 Å² and 160 atoms; the film is strained by −1.5% and −3.0% in the plane and +0.6% along its normal", "values": {"valence_offset_eV": -0.21, "conduction_offset_eV": 3.18, "work_of_separation_J_per_m2": 0.27, "shortest_distance_across_A": 2.48, "interface_dipole_eV": -1.34, "alignment": "straddling (type I), with the lower conduction edge in Cu₃AsS₄ and the higher valence edge in Cu₃AsS₄"}, "standard_errors": {}, "definitions": {"valence_offset_eV": "The film's valence edge less the substrate's.", "conduction_offset_eV": "The film's conduction edge less the substrate's.", "work_of_separation_J_per_m2": "The energy to part the interface into two relaxed slabs, with the film still strained.", "shortest_distance_across_A": "The shortest distance between an atom of the substrate and one of the film.", "interface_dipole_eV": "How far joining raises the film's levels against the substrate's, from where a common vacuum level puts them."}, "search": ["the learned potential PET-MAD, with D3's dispersion, relaxed 32 placings, and has a work of separation of 0.48 J/m² for this one", "Cu₃AsS₄ ends, before relaxing and in one cell of its face, in Cu₂S₂, CuAsS₂ at 1.1 Å", "LiO ends, before relaxing and in one cell of its face, in Li, O₂ at 0.9 Å, Li₂ at 1.8 Å, LiO₂ at 2.7 Å"], "other_endings": [], "bonding": "shortest distance across 2.48 Å (Li–S, the film's atom first); contacts within 1.17 times their covalent radii and 0.7 Å of both atoms' shortest: Li–S 2.2 per nm² at 2.48 Å", "structure": {"cell_A": [[6.107, 0.0, 0.0], [0.0, 7.335, 0.0], [0.0, 0.0, 56.0]], "symbols": "S S Cu Cu S As Cu S S Cu As S Cu Cu S S S S Cu Cu S As Cu S S Cu As S Cu Cu S S S S Cu Cu S As Cu S S Cu As S Cu Cu S S S S Cu Cu S As Cu S S Cu As S Cu Cu S S Li O O Li Li Li O O Li O O Li Li Li O O Li O O Li Li Li O O Li O O Li Li Li O O Li O O Li Li Li O O Li O O Li Li O O Li Li O O Li Li Li O O Li O O Li Li Li O O Li O O Li Li Li O O Li O O Li Li Li O O Li O O Li Li Li O O Li O O Li Li O O Li", "substrate_atoms": 64, "positions_from_the_learned_potential_A": [[0.67, 1.86, 6.83], [0.67, 5.47, 6.83], [2.73, 1.77, 7.54], [2.73, 5.55, 7.54], [3.82, 3.66, 7.8], [6.08, 3.66, 7.91], [0.08, 7.33, 8.04], [3.88, 7.33, 8.14], [0.75, 3.67, 10.03], [3.03, 3.67, 9.98], [3.04, 7.33, 10.22], [0.8, 7.33, 10.21], [6.06, 1.87, 11.15], [6.06, 5.47, 11.15], [3.81, 1.86, 11.21], [3.8, 5.47, 11.21], [0.75, 1.84, 13.28], [0.75, 5.5, 13.28], [3.01, 1.82, 13.34], [3.01, 5.51, 13.34], [3.87, 3.67, 14.32], [0.0, 3.67, 14.35], [6.1, 0.0, 14.42], [3.83, 0.0, 14.43], [0.78, 3.67, 16.44], [3.05, 3.67, 16.45], [3.06, 0.0, 16.52], [0.82, 0.0, 16.55], [6.06, 1.85, 17.53], [6.06, 5.49, 17.53], [3.81, 1.83, 17.59], [3.81, 5.51, 17.59], [0.75, 1.84, 19.66], [0.75, 5.5, 19.66], [3.01, 1.82, 19.72], [3.01, 5.51, 19.72], [3.87, 3.67, 20.71], [0.0, 3.67, 20.73], [6.1, 0.0, 20.81], [3.83, 0.0, 20.81], [0.78, 3.67, 22.82], [3.05, 3.67, 22.83], [3.06, 0.0, 22.9], [0.82, 0.0, 22.93], [6.06, 1.85, 23.91], [6.06, 5.49, 23.91], [3.81, 1.83, 23.97], [3.81, 5.51, 23.97], [0.74, 1.8, 26.06], [0.74, 5.55, 26.05], [3.0, 1.81, 26.09], [2.99, 5.52, 26.08], [3.84, 3.67, 27.04], [6.09, 3.68, 27.03], [6.07, 0.01, 27.32], [3.8, 7.32, 27.18], [0.83, 3.7, 29.12], [3.11, 3.76, 29.2], [3.04, 7.33, 29.29], [0.78, 7.32, 29.52], [5.84, 1.89, 29.67], [5.78, 5.45, 29.75], [3.76, 1.84, 30.3], [3.73, 5.55, 30.45], [5.34, 4.23, 49.17], [3.81, 5.01, 48.43], [3.81, 3.47, 48.42], [5.33, 2.36, 47.45], [5.33, 6.12, 47.46], [0.75, 4.24, 46.64], [0.75, 7.15, 46.69], [0.75, 1.33, 46.69], [5.33, 0.57, 45.78], [5.33, 4.99, 45.74], [5.33, 3.48, 45.74], [0.75, 2.38, 44.86], [0.75, 6.09, 44.86], [5.33, 4.24, 43.96], [5.33, 7.15, 43.97], [5.33, 1.33, 43.97], [3.8, 0.57, 43.06], [3.8, 4.99, 43.06], [3.8, 3.48, 43.06], [5.33, 2.4, 42.16], [5.33, 6.07, 42.16], [0.75, 4.24, 41.26], [0.75, 7.15, 41.27], [0.75, 1.33, 41.27], [5.33, 0.57, 40.36], [5.33, 4.99, 40.36], [5.33, 3.48, 40.35], [0.75, 2.4, 39.46], [0.75, 6.07, 39.46], [5.33, 4.24, 38.56], [5.33, 7.15, 38.57], [5.33, 1.33, 38.57], [3.8, 0.57, 37.67], [3.8, 4.99, 37.66], [3.8, 3.48, 37.66], [5.33, 2.43, 36.74], [5.33, 6.06, 36.75], [0.75, 4.24, 35.83], [0.75, 7.15, 35.9], [0.75, 1.33, 35.91], [5.34, 0.57, 34.98], [5.33, 5.0, 34.94], [5.33, 3.49, 34.94], [3.8, 2.44, 34.13], [3.8, 6.03, 34.1], [5.35, 7.15, 33.21], [5.36, 1.34, 33.24], [3.81, 0.59, 32.38], [2.29, 4.23, 49.17], [0.76, 5.01, 48.43], [0.76, 3.47, 48.42], [2.28, 2.36, 47.45], [2.28, 6.12, 47.46], [3.81, 4.24, 46.64], [3.8, 7.15, 46.69], [3.8, 1.33, 46.69], [2.28, 0.57, 45.78], [2.28, 4.99, 45.74], [2.28, 3.48, 45.74], [3.8, 2.38, 44.86], [3.8, 6.09, 44.86], [2.28, 4.24, 43.96], [2.28, 7.15, 43.97], [2.28, 1.33, 43.97], [0.75, 0.57, 43.06], [0.75, 4.99, 43.06], [0.75, 3.48, 43.06], [2.28, 2.4, 42.16], [2.28, 6.07, 42.16], [3.8, 4.24, 41.26], [3.8, 7.15, 41.27], [3.8, 1.33, 41.27], [2.28, 0.57, 40.36], [2.28, 4.99, 40.36], [2.28, 3.48, 40.35], [3.8, 2.4, 39.46], [3.8, 6.07, 39.46], [2.28, 4.24, 38.56], [2.28, 7.15, 38.57], [2.28, 1.33, 38.57], [0.75, 0.57, 37.67], [0.75, 4.99, 37.66], [0.75, 3.48, 37.66], [2.28, 2.43, 36.74], [2.28, 6.05, 36.75], [3.8, 4.25, 35.83], [3.81, 7.15, 35.9], [3.81, 1.33, 35.9], [2.28, 0.56, 34.99], [2.28, 5.0, 34.94], [2.28, 3.49, 34.94], [0.76, 2.41, 34.13], [0.75, 6.06, 34.13], [2.27, 7.15, 33.22], [2.27, 1.34, 33.26], [0.76, 0.56, 32.3]], "relaxed_positions_A": [[0.67, 1.86, 6.83], [0.67, 5.47, 6.83], [2.73, 1.77, 7.54], [2.73, 5.55, 7.54], [3.82, 3.66, 7.8], [6.08, 3.66, 7.91], [0.08, 7.33, 8.04], [3.88, 7.33, 8.14], [0.75, 3.67, 10.03], [3.03, 3.67, 9.98], [3.04, 7.33, 10.22], [0.8, 7.33, 10.21], [6.06, 1.87, 11.15], [6.06, 5.47, 11.15], [3.81, 1.86, 11.21], [3.8, 5.47, 11.21], [0.75, 1.84, 13.28], [0.75, 5.5, 13.28], [3.01, 1.82, 13.34], [3.01, 5.51, 13.34], [3.87, 3.67, 14.32], [0.0, 3.67, 14.35], [6.1, 0.0, 14.42], [3.83, 0.0, 14.43], [0.78, 3.67, 16.44], [3.05, 3.67, 16.45], [3.06, 0.0, 16.52], [0.82, 0.0, 16.55], [6.06, 1.85, 17.53], [6.06, 5.49, 17.53], [3.81, 1.83, 17.59], [3.81, 5.51, 17.59], [0.75, 1.84, 19.66], [0.75, 5.5, 19.66], [3.01, 1.82, 19.72], [3.01, 5.51, 19.72], [3.87, 3.67, 20.71], [0.0, 3.67, 20.73], [6.1, 0.0, 20.81], [3.83, 0.0, 20.81], [0.78, 3.67, 22.82], [3.05, 3.67, 22.83], [3.06, 0.0, 22.9], [0.82, 0.0, 22.93], [6.06, 1.85, 23.91], [6.06, 5.49, 23.91], [3.81, 1.83, 23.97], [3.81, 5.51, 23.97], [0.74, 1.79, 26.06], [0.73, 5.56, 26.05], [2.99, 1.8, 26.1], [2.98, 5.51, 26.09], [3.83, 3.66, 27.04], [6.09, 3.68, 27.06], [6.08, 0.01, 27.3], [3.82, 7.31, 27.16], [0.82, 3.69, 29.18], [3.08, 3.72, 29.19], [3.06, 7.31, 29.27], [0.8, 7.32, 29.47], [5.83, 1.86, 29.71], [5.79, 5.47, 29.79], [3.74, 1.83, 30.29], [3.72, 5.52, 30.42], [5.35, 4.24, 49.22], [3.82, 5.01, 48.47], [3.82, 3.47, 48.47], [5.34, 2.36, 47.49], [5.34, 6.12, 47.5], [0.76, 4.24, 46.68], [0.76, 7.15, 46.73], [0.76, 1.33, 46.73], [5.34, 0.57, 45.82], [5.34, 5.0, 45.78], [5.34, 3.48, 45.78], [0.76, 2.39, 44.9], [0.75, 6.1, 44.9], [5.34, 4.24, 44.01], [5.34, 7.16, 44.01], [5.34, 1.33, 44.01], [3.81, 0.58, 43.11], [3.81, 5.0, 43.1], [3.81, 3.49, 43.1], [5.34, 2.41, 42.2], [5.34, 6.08, 42.21], [0.76, 4.24, 41.3], [0.76, 7.16, 41.31], [0.76, 1.33, 41.31], [5.34, 0.58, 40.4], [5.34, 5.0, 40.4], [5.34, 3.49, 40.4], [0.76, 2.41, 39.5], [0.76, 6.08, 39.51], [5.34, 4.24, 38.6], [5.34, 7.16, 38.61], [5.34, 1.33, 38.61], [3.81, 0.58, 37.7], [3.81, 5.0, 37.69], [3.81, 3.48, 37.69], [5.34, 2.42, 36.79], [5.34, 6.07, 36.79], [0.75, 4.25, 35.87], [0.76, 7.15, 35.91], [0.75, 1.34, 35.93], [5.34, 0.58, 35.0], [5.34, 5.0, 34.94], [5.34, 3.5, 34.95], [3.81, 2.46, 34.18], [3.81, 6.03, 34.15], [5.36, 7.16, 33.2], [5.36, 1.36, 33.23], [3.81, 0.6, 32.44], [2.29, 4.24, 49.22], [0.77, 5.01, 48.47], [0.76, 3.47, 48.47], [2.28, 2.36, 47.49], [2.28, 6.12, 47.5], [3.81, 4.24, 46.68], [3.81, 7.15, 46.73], [3.81, 1.33, 46.73], [2.28, 0.57, 45.82], [2.28, 5.0, 45.78], [2.29, 3.48, 45.78], [3.81, 2.39, 44.9], [3.81, 6.1, 44.9], [2.28, 4.24, 44.01], [2.28, 7.16, 44.01], [2.28, 1.33, 44.01], [0.76, 0.58, 43.11], [0.76, 5.0, 43.1], [0.76, 3.49, 43.1], [2.28, 2.41, 42.2], [2.28, 6.08, 42.21], [3.81, 4.24, 41.3], [3.81, 7.16, 41.31], [3.81, 1.33, 41.31], [2.28, 0.58, 40.4], [2.28, 5.0, 40.4], [2.28, 3.49, 40.4], [3.81, 2.41, 39.5], [3.81, 6.08, 39.51], [2.28, 4.24, 38.6], [2.28, 7.16, 38.61], [2.28, 1.33, 38.61], [0.76, 0.58, 37.7], [0.76, 5.0, 37.69], [0.76, 3.48, 37.69], [2.28, 2.42, 36.79], [2.28, 6.06, 36.79], [3.81, 4.25, 35.87], [3.81, 7.15, 35.91], [3.81, 1.34, 35.92], [2.28, 0.57, 35.01], [2.28, 5.0, 34.95], [2.28, 3.5, 34.95], [0.76, 2.44, 34.17], [0.76, 6.05, 34.16], [2.28, 7.16, 33.21], [2.27, 1.35, 33.26], [0.77, 0.58, 32.37]], "largest_force_eV_per_A": 0.012}, "run_times": ["structure search with the learned potential PET-MAD and D3 (160 atoms): 331 s on 16 vCPUs (AMD EPYC).", "r²SCAN+rVV10 potentials and edges of a bulk crystal in our DFT code, 2 runs (8 to 16 atoms): 4 to 9 s each on 16 vCPUs (AMD EPYC).", "HSE06 band edges of a bulk crystal in our DFT code, 2 runs (8 to 16 atoms): 3 to 26 s each on 16 vCPUs (AMD EPYC, Intel Xeon).", "r²SCAN+rVV10 relaxation of a slab in our DFT code, 3 runs (64 to 160 atoms): 61 to 593 s each on 16 vCPUs (AMD EPYC).", "r²SCAN+rVV10 single point of a slab in our DFT code, 3 runs (64 to 160 atoms): 31 to 424 s each on 16 vCPUs (AMD EPYC)."]}